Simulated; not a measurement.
{"reaction": "Pt(CH3)2(cod) + CH4 → PtH(CH3)3(cod)", "what": "Oxidative addition in the gas: the metal inserts into the C–H bond of CH4.", "abbreviations": {"cod": "1,5-cyclooctadiene, C8H12"}, "about": "One reaction of two uncharged molecules in the gas. The first is a precursor for atomic layer or chemical vapour deposition, a fragment of one or the product of its earlier exchanges, and the other a co-reactant, etchant, by-product or radical that it may meet. Such reactions run where doses overlap, and are only analogues of those on a surface. The reaction was listed by rule, so the same pair may react faster in another way, and its molecules may never have been made. Each is taken as a monomer, though some, such as BH3 and many of Al's, dimerise. Formulas show which atoms are joined, and no multiple bonds.", "method": {"program": "PySCF 2.15.1, in Gaussian basis sets with density fitting. Elements beyond Kr have scalar-relativistic core potentials, and lighter ones no relativity.", "search": "The learned potential OrbMol-v2 searched each molecule's shapes, conformers and spins. It sought the path from random guesses with the bonds half made, and by drawing the free molecules together, and followed each saddle down on both sides. Isomers of one complex are taken to interconvert freely.", "structures": "The lowest few forms of each molecule and the lowest path's saddles were relaxed in ωB97X-D3(BJ), in def2-TZVP with def2-SVP on C and H. So were that path's intermediates, and the reactants' complex and the deepest one where the potential binds them by over 34 kJ/mol, in one whole spin. That functional also gave the harmonic vibrations (by finite differences), the dipoles, the Mayer bond orders and the Hirshfeld charges, whose free atoms are spherical, spin-restricted Hartree–Fock ones.", "energies": "Single points on those structures in def2-TZVPD, with no counterpoise correction. ωB97M-V is the main method, and each molecule has the spin that is lowest in it. Open shells are unrestricted, and so is a singlet saddle, pair's complex or molecule with a partly filled d shell, where ωB97X-D3(BJ) finds that lower. Those states were tested for stability only in that functional, from which the others start. The d⁰ molecules of Cr, Ru and Os were tested too, unless a doubt says otherwise, but are taken as open shells only where all four functionals prefer that by 8 kJ/mol or more, since exact exchange favours it. Other singlet molecules are restricted and untested. r²SCAN has no exact exchange, and usually puts barriers too low. Spin–orbit coupling is left out, but for the levels of free O, OH and halogen atoms, which are from separate first-order PBE0 runs in our DFT code.", "thermal_terms": "Ideal gases at 1 bar, of rigid rotors with unscaled harmonic vibrations, each in one conformer. The entropy of modes under about 100 cm⁻¹ is damped by Grimme's formula. All the methods share these terms.", "rates": "Transition-state theory from the free reactants over each saddle, with Eckart's tunnelling. That is in series with their meeting, as hard spheres 5 Å across, and with the products' parting, by detailed balance with such a meeting (or for a single product, with its falling apart at kT/h). They're forward rates, in the limit of high pressure, with any complex in a steady state. An error of 10 kJ/mol changes one eightfold at 300 °C. The shared entropies' error can be tenfold too, and isn't in the spread."}, "known_errors": ["Against measurements on small molecules, ωB97M-V missed three of our five marks. Its reaction enthalpies are off by 7 kJ/mol on average (8%) in 27 cases with no transition metal, which passed, and by 20 (24%) in 14 with one, which missed. Its 16 rates of abstraction are off threefold on average, which passed. Its 12 other rates are off twentyfold, and their changes between like cases by 106%, which missed. The worst are its only two of transition metals: Ti(NMe2)4 with NH3 is ten million times too slow, for no known reason, and Fe(CO)4 with H2, which changes spin, 20,000 times too fast. Its 20 activation energies are off by 7 kJ/mol (42%), which missed. In that order CCSD(T), which lacks that Ti case, is off by 6%, 16%, elevenfold, eightfold and 21%. Four more cases have no calculated rate. Nearly all the rates are of silanes and germanes, and none is of Mo, W, Ru, Rh or Ir, nor of an exchange between centres, a silylation, an addition to an oxo or a transfer of O.", "In 47 random cases with a rate, most of them small, a separate search from other random starts gave one over ten times higher in 1 (2%), by 300,000 times, and over ten times lower in 2.", "DFT refines only the potential's lowest saddle for a stage, unless that fails. "], "molecules": {"Pt(CH3)2(cod)": {"spin": "singlet", "charges_e": ["Pt +0.36"], "dipole_D": 3.82, "symmetry_number": 2}, "CH4": {"spin": "singlet", "reacting_bonds": ["C–H 1.10 Å, order 1.00"], "dipole_D": 0.0, "symmetry_number": 12}, "PtH(CH3)3(cod)": {"spin": "singlet", "reacting_bonds": ["Pt–C 2.16 Å, order 0.81", "Pt–H 1.61 Å, order 0.74"], "charges_e": ["Pt +0.48"], "dipole_D": 3.69, "symmetry_number": 1}}, "the_parted_bond_in_the_product": "C–H 3.74 Å, order 0.12", "reaction_enthalpy_at_298_K_kJ_mol": {"ωB97M-V": 130.4, "PW6B95-D3(BJ)": 143.1, "PBE0-D3(BJ)": 133.5, "r²SCAN-D4": 127.0, "range": "16.1 kJ/mol, 12% of their mean size", "signs": "agree"}, "of_which_zero_point_kJ_mol": 10.3, "reaction_entropy_at_298_K_J_mol_K": -153.4, "ωB97M-V_reaction_free_energy_at_1_bar_kJ_mol": {"100 °C": 187.5, "200 °C": 202.7, "300 °C": 217.7, "400 °C": 232.5}, "paths": [{"whole_spin": "singlet", "tries": 144, "path": "The lowest found. A lower one may exist.", "stages": [{"saddle_between": "the reactants' complex and the product, by descents on the potential, whose saddle is like this one", "imaginary_mode_cm-1": "938i", "enthalpy_over_the_free_reactants_at_298_K_kJ_mol": {"ωB97M-V": 204.9, "PW6B95-D3(BJ)": 216.7, "PBE0-D3(BJ)": 199.8, "r²SCAN-D4": 196.5, "range": "20.2 kJ/mol, 10% of their mean size", "signs": "agree"}, "of_which_zero_point_kJ_mol": 2.1, "entropy_at_298_K_J_mol_K": -146.2, "parting": ["C–H 1.57 Å, order 0.38"], "forming": ["Pt–C 2.21 Å, order 0.67", "Pt–H 1.61 Å, order 0.53"], "charge_on_the_first_reactants_atoms_e": 0.05, "structure_Å": "Pt 0.00 0.00 0.00; C -2.03 0.30 0.70; H -2.66 -0.59 0.62; H -2.50 1.09 0.10; H -2.05 0.64 1.75; C -0.05 2.06 -0.19; H -0.29 2.51 0.78; H -0.83 2.36 -0.90; H 0.92 2.44 -0.54; C -0.43 -2.11 0.76; H -1.39 -2.37 0.33; C 0.69 -2.20 -0.05; H 0.52 -2.51 -1.09; C 2.11 -2.35 0.47; H 2.08 -2.86 1.44; H 2.66 -3.03 -0.21; C 2.87 -1.02 0.58; H 3.36 -0.80 -0.38; H 3.67 -1.09 1.33; C 1.96 0.16 0.89; H 2.40 1.13 0.65; C 0.94 0.16 1.89; H 0.70 1.13 2.33; C 0.68 -1.04 2.82; H 0.35 -0.66 3.79; H 1.63 -1.56 3.01; C -0.39 -2.01 2.28; H -0.25 -3.02 2.71; H -1.38 -1.67 2.60; C -0.84 -0.23 -2.04; H -1.41 0.69 -2.21; H -0.27 -0.46 -2.95; H -1.53 -1.07 -1.87; H 0.62 -0.03 -1.49"}]}], "rates": {"°C": [100, 200, 300, 400], "log10_rate_constant_cm3_per_molecule_and_s": {"ωB97M-V": [-42.5, -36.4, -32.4, -29.5], "PW6B95-D3(BJ)": [-44.2, -37.7, -33.4, -30.4], "PBE0-D3(BJ)": [-41.8, -35.8, -31.9, -29.1], "r²SCAN-D4": [-41.3, -35.5, -31.6, -28.8], "range": [2.9, 2.2, 1.8, 1.6]}, "ωB97M-V_log10_chance_per_collision": [-33.3, -27.2, -23.2, -20.4], "ωB97M-V_limited_at_300_°C_by": "a saddle", "ωB97M-V_tunnelling_factor_at_the_highest_saddle": [1.8, 1.4, 1.3, 1.2]}, "doubts": ["A single product has to lose its energy in collisions, so at a reactor's low pressure the rate can be far lower, or the product may fall apart in another way.", "Some of these results are doubtful; see the notes after them."], "notes_on_the_results": {"doubts": ["The product's values are for its lowest isomer, whose new ligands are 165° apart. The path may end in a higher isomer that has them side by side, and no way between the two was sought."]}, "run_times": ["search over shapes, conformers and spins, with the learned potential OrbMol-v2, 2 runs (29 to 34 atoms): 180 to 185 s each on 16 vCPUs (AMD EPYC).", "ωB97X-D3(BJ) relaxations and vibrations, and single points in four functionals, in PySCF (29 atoms): 2,460 s on 8 vCPUs (AMD EPYC).", "search over shapes, conformers and spins, with the learned potential OrbMol-v2 (5 atoms): 9 s on 4 vCPUs (Intel Xeon).", "ωB97X-D3(BJ) relaxations and vibrations, and single points in four functionals, in PySCF (5 atoms): 15 s on 4 vCPUs (AMD EPYC).", "ωB97X-D3(BJ) relaxations and vibrations, and single points in four functionals, in PySCF (34 atoms): 3,209 s on 16 vCPUs (AMD EPYC).", "search for a reaction's path, with the learned potential OrbMol-v2, 2 runs (34 atoms): 2,264 to 2,585 s each on 16 vCPUs (AMD EPYC).", "ωB97X-D3(BJ) saddle search and vibrations, and single points in four functionals, in PySCF (34 atoms): 3,341 s on 16 vCPUs (AMD EPYC)."]}